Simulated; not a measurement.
{"property": "nucleation of a metal on a surface: a small cluster, flat against heaped", "metal": "Al", "atoms": 5, "substrate": "4H-SiC(0001), with one H on each top Si atom", "series": ["Al clusters on 4H-SiC(0001), with one H on each top Si atom, by the number of atoms", "Clusters of 5 atoms on 4H-SiC(0001), with one H on each top Si atom, by the metal", "Clusters of 5 Al atoms, by the substrate"], "slab": "The slab was cut from the bulk crystal, with 4 bilayers and an H-capped back. The lowest bilayer and its H are held. Its cell has 120 atoms. It ends on a hexagonally stacked bilayer, which is one of this polytype's two sorts of terrace.", "method": "Plane-wave PAW DFT, with a dipole correction, a 2×2 k-mesh and 0.03 eV of Gaussian smearing, from which the energies are extrapolated to none. r²SCAN+rVV10 (cutoff 510 eV) chose the structures. PBEsol (510 eV) and rev-vdW-DF2 (510 eV) relaxed those again wherever they give a value, with no wider search. All are on r²SCAN+rVV10's lattice. In the DFT code each final energy had a search for lower electronic states with collinear spins, which doesn't try every magnetic order. There is no spin–orbit, zero-point or thermal term, and no vibrations were calculated. The free atom is in each method's lowest state, which needn't be the real atom's.", "search": "The learned potentials PET-MAD-S v1.6.0 and PET-OMat-S v1.0.0 (with D3) and a third one relaxed 470 random, grown and altered starts, and any that split or came within 4.3 Å of its periodic image was dropped. r²SCAN+rVV10 at 450 eV on a 1×1 k-mesh shifted off Γ began to relax 22 of their low structures, and went on with 9, of which 5 had the full settings. A potential also chose some of the relaxations' steps, but every structure here ends on DFT's own forces (at most 0.06 eV/Å, or 0.08 in the other relaxed methods). In PBEsol the lone adatom is a lower one, at another site or spin than the one that is printed, from a separate search for its diffusion in the same cell. The clusters had no such search, so that is left out of the agreement on the binding's sign.", "definitions": "A cluster is heaped if an atom sits on top of others, or stands over 1.2 Å above one and clearly further from the slab, so an upright one counts. Any other is called flat, and can be tilted, puckered or even three-dimensional. Either may be a saddle. One under which a bond of the slab has parted counts apart, as reacted. Reactions, alloying and defects weren't searched for. But for their difference, the energies are of the lower of flat and heaped, and a positive binding is a gain.", "known_errors": "This method missed our own marks against measurements. In r²SCAN+rVV10, dimers' binding on metals had a median error of 47% (0.09 eV; always guessing the measured median gives 34%), too strong in 6 of 14, with the right sign in 10 of 11 changes over 0.1 eV. Lone atoms' binding, nearly all on metals, had a median error of 26% (0.53 eV; always guessing the measured median gives 15%), too strong in 21 of 26, with the right sign in 48 of 62 changes over 0.1 eV. Whether the flat cluster of six is the lower gave the observed wetting in 50 of 59 pairs, and wrongly said 'wets' in 9 and 'does not wet' in 0, while guessing that metals alone are wetted gets 50. No nitride, silica or passivated face was among these. A search of twice the effort from another seed, on 25 random pairs of this sort, ended over 0.1 eV lower for 8 of 129 structures and as much higher for 1 (by at most 1.2 eV, or 11% of that one's binding against free atoms). It found 6 forms that the first hadn't, and missed 3. With a denser mesh (and a metal one layer thicker) or a wider sheet, the binding per atom of 12 clusters of four against free atoms moved by at most 0.09 eV (2%). Heaped less flat moved by at most 0.11 eV (10% of its mean size), but for one case whose new search missed the lowest heap, by 2.0 eV.", "doubts": ["Some of these results are doubtful; see the notes after them."], "energies_eV": {"heaped less flat, for the whole cluster (positive if flat is lower)": {"r²SCAN+rVV10": -0.02, "PBEsol": -0.26, "rev-vdW-DF2": -0.1}, "binding per atom, against lone adatoms": {"r²SCAN+rVV10": 1.65, "PBEsol": 1.44, "rev-vdW-DF2": 1.42}, "binding of the last atom, against a lone adatom": {"r²SCAN+rVV10": 2.44, "PBEsol": 1.98, "rev-vdW-DF2": 1.97}, "energy per atom over the bulk metal": {"r²SCAN+rVV10": 1.79, "PBEsol": 1.75, "rev-vdW-DF2": 1.53}, "binding per atom, against free atoms": {"r²SCAN+rVV10": 1.95, "PBEsol": 2.05, "rev-vdW-DF2": 1.82}, "binding against two clusters, of 3 and 2 atoms": {"r²SCAN+rVV10": 3.11, "PBEsol": 3.24, "rev-vdW-DF2": 2.89}}, "agreement_on_the_sign": {"heaped less flat, for the whole cluster (positive if flat is lower)": "too close to tell, as a value is within 0.05 eV of zero", "binding per atom, against lone adatoms": "all 2 methods agree"}, "reacted_over_the_lowest_intact_in_r²SCAN+rVV10_eV": -0.49, "structures_in_r²SCAN+rVV10": {"surface_cell_ang": [[10.65, 0.0], [-5.33, 9.22]], "flat": {"shape": "planar", "raised_atoms": 0, "distances_between_neighbours_ang": [2.47, 2.51, 2.51, 2.57, 2.58, 2.76, 2.77], "each_atom's_nearest_in_the_slab_ang": ["H 3.24", "H 3.19", "H 3.46", "H 3.05", "H 2.79"], "heights_over_the_clean_slab's_highest_atom_but_H_ang": [4.62, 4.55, 4.53, 4.43, 4.23], "largest_move_of_a_slab_atom_but_H_ang": 0.01, "atoms'_Hirshfeld_moments_muB": [-0.1, 0.0, -0.1, 0.5, 0.5], "moment_of_the_cell_muB": 1.0, "highest_filled_and_lowest_empty_level_on_the_mesh_from_the_vacuum_eV": [-4.76, -3.8], "binding_within_the_cluster_lifted_off_and_frozen_eV": 9.26, "binding_of_that_frozen_cluster_to_the_slab_eV": 0.49, "distance_to_its_periodic_image_ang": 5.7, "atoms_from_its_middle_ang": ["Al 0.56 -1.76 0.15", "Al -0.93 0.56 0.08", "Al 1.83 0.35 0.06", "Al -2.01 -1.71 -0.04", "Al 0.55 2.57 -0.24"], "nearest_slab_atoms_ang": ["H 0.84 2.09 -2.98", "H -1.82 -2.51 -2.98", "H -1.83 0.55 -2.98", "H 0.85 -0.99 -2.98"]}, "heaped": {"shape": "three-dimensional", "raised_atoms": 1, "distances_between_neighbours_ang": [2.48, 2.49, 2.6, 2.61, 2.61, 2.84, 2.86, 3.27], "each_atom's_nearest_in_the_slab_ang": ["H 4.48", "H 2.76", "H 2.60", "H 2.96, H 3.14", "H 2.73"], "heights_over_the_clean_slab's_highest_atom_but_H_ang": [5.79, 4.11, 4.08, 4.11, 4.01], "largest_move_of_a_slab_atom_but_H_ang": 0.01, "atoms'_Hirshfeld_moments_muB": [-0.2, 0.0, 0.0, -0.3, -0.3], "moment_of_the_cell_muB": -1.0, "highest_filled_and_lowest_empty_level_on_the_mesh_from_the_vacuum_eV": [-4.54, -3.69], "binding_within_the_cluster_lifted_off_and_frozen_eV": 9.18, "binding_of_that_frozen_cluster_to_the_slab_eV": 0.58, "distance_to_its_periodic_image_ang": 6.7, "atoms_from_its_middle_ang": ["Al -0.47 0.08 1.37", "Al 1.70 0.91 -0.31", "Al 1.04 -1.62 -0.34", "Al -0.71 1.89 -0.31", "Al -1.55 -1.27 -0.41"], "nearest_slab_atoms_ang": ["H 0.93 -1.75 -2.93", "H -1.72 -0.22 -2.92", "H 0.93 1.31 -2.93", "H -1.73 2.85 -2.93", "H -1.73 -3.30 -2.93"]}, "reacted": {"shape": "three-dimensional", "distances_between_neighbours_ang": [2.6, 2.61, 2.64, 2.71, 2.73, 2.74, 3.06], "each_atom's_nearest_in_the_slab_ang": ["H 1.86, Si 2.48", "H 1.85, H 2.05", "H 1.86, H 1.99", "H 2.07", "H 2.14"], "heights_over_the_clean_slab's_highest_atom_but_H_ang": [2.61, 3.44, 3.34, 3.39, 3.6], "slab_bonds_parted": {"H–Si": 1}, "largest_move_of_a_slab_atom_but_H_ang": 0.14, "bader_charge_e": 2.12, "atoms'_Hirshfeld_moments_muB": [0.1, 0.1, 0.0, 0.6, 0.0], "moment_of_the_cell_muB": 1.0, "highest_filled_and_lowest_empty_level_on_the_mesh_from_the_vacuum_eV": [-4.63, -3.77], "distance_to_its_periodic_image_ang": 6.0, "atoms_from_its_middle_ang": ["Al 1.03 0.03 -0.66", "Al -1.56 -1.37 0.16", "Al -1.32 1.23 0.07", "Al 0.84 -2.45 0.11", "Al 1.01 2.57 0.32"], "nearest_slab_atoms_ang": ["H -0.79 -0.18 -1.02", "H -1.97 1.52 -1.79", "H -1.99 -1.83 -1.79", "H 0.82 -3.31 -1.77", "H 0.84 3.01 -1.77", "Si 0.87 -0.14 -3.14", "H 3.53 1.38 -1.79", "H 3.54 -1.68 -1.79"]}}, "lone_adatom": {"binding_against_the_free_atom_eV": {"r²SCAN+rVV10": 0.3, "PBEsol": 0.62, "rev-vdW-DF2": 0.4}, "in_r²SCAN+rVV10": {"each_atom's_nearest_in_the_slab_ang": ["H 2.26, H 2.34"], "heights_over_the_clean_slab's_highest_atom_but_H_ang": [3.25], "largest_move_of_a_slab_atom_but_H_ang": 0.03, "bader_charge_e": 0.25, "atoms'_Hirshfeld_moments_muB": [0.6], "moment_of_the_cell_muB": 0.9, "work_function_eV": 3.28}}, "free_atom's_unpaired_electrons": {"r²SCAN+rVV10": 1.0, "PBEsol": 1.0, "rev-vdW-DF2": 1.0, "HSE06+D3(BJ)": 1.0}, "bulk_metal_cohesive_energy_eV": {"r²SCAN+rVV10": 3.74, "PBEsol": 3.81, "rev-vdW-DF2": 3.35}, "clean_slab_in_r²SCAN+rVV10": {"band_edges_from_the_vacuum_on_a_3x3_mesh_through_Gamma_eV": [-6.13, -3.29]}, "other_runs": "Those of the lone adatom, the clean slab and the other references are in this pair's record of two atoms, and each smaller cluster's in its own.", "notes_on_the_results": {"doubts": ["The lone adatom is only metastable. A separate search found one that stretches or opens a bond of the surface, and is more strongly bound by 0.71 eV in r²SCAN+rVV10 (70% of its binding), 0.38 eV in PBEsol (38% of its binding) and 0.47 eV in rev-vdW-DF2 (54% of its binding).", "With 4 and 5 Al a learned potential gave a lower structure that came too near its periodic image, such as an endless chain, so a larger cell may hold a lower and longer shape.", "With 5 Al a reacted structure lies lower in r²SCAN+rVV10, so the intact ones that the energies use are only metastable.", "The program questioned the state or energy of the flat cluster of 4 in HSE06+D3(BJ) (dispersion_reference_change)."]}, "run_times": ["relaxations with a learned potential, and not DFT, 5 runs (125 atoms): 1 to 14 s each on one shared H100.", "search for a cluster's structures on the learned potential PET-MAD-S v1.6.0 (125 atoms): 620 s on 8 vCPUs (AMD EPYC).", "search for a cluster's structures on the learned potential PET-OMat-S v1.0.0 (125 atoms): 680 s on 8 vCPUs (AMD EPYC).", "r²SCAN+rVV10 points of a first look at a cluster, in the DFT code, 8 runs (125 atoms): 47 to 124 s each on 8 vCPUs (AMD EPYC, AMD EPYC 9755, Intel Xeon).", "r²SCAN+rVV10 points of a first look at a cluster (first steps chosen on PET-OMat-S v1.0.0, corrected to them), in the DFT code, 8 runs (125 atoms): 90 to 264 s each on 8 vCPUs (AMD EPYC 9755, Intel Xeon).", "r²SCAN+rVV10 points of a first look at a cluster (first steps chosen on PET-MAD-S v1.6.0, corrected to them), in the DFT code, 6 runs (125 atoms): 95 to 159 s each on 8 vCPUs (AMD EPYC, AMD EPYC 9755).", "r²SCAN+rVV10 points that relax a cluster, in the DFT code, 6 runs (125 atoms): 33 to 139 s each on 8 vCPUs (AMD EPYC, AMD EPYC 9755, Intel Xeon).", "r²SCAN+rVV10 points that relax a cluster (first steps chosen on PET-OMat-S v1.0.0, corrected to them), in the DFT code, 2 runs (125 atoms): 538 to 612 s each on 8 vCPUs (AMD EPYC, AMD EPYC 9755).", "r²SCAN+rVV10 points that relax a cluster, with the search for lower states, in the DFT code, 4 runs (125 atoms): 278 to 544 s each on 16 vCPUs (AMD EPYC, Intel Xeon).", "r²SCAN+rVV10 points that relax a cluster, with the search for lower states (first steps chosen on PET-OMat-S v1.0.0, corrected to them), in the DFT code (125 atoms): 427 s on 16 vCPUs (Intel Xeon).", "PBEsol points that relax a cluster, with the search for lower states, in the DFT code, 2 runs (125 atoms): 200 to 716 s each on 16 vCPUs (AMD EPYC, Intel Xeon).", "rev-vdW-DF2 points that relax a cluster, with the search for lower states, in the DFT code, 2 runs (125 atoms): 321 to 979 s each on 16 vCPUs (AMD EPYC, Intel Xeon).", "r²SCAN+rVV10 single points of a cluster lifted off its slab, with the search for lower states, in the DFT code, 2 runs (5 atoms): 56 to 77 s each on 8 vCPUs (AMD EPYC)."]}